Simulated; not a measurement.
{"material": "amorphous Si₄₇La₃₃Sr₂₀ oxide", "family": "silicate, aluminate and oxynitride glasses", "design": {"Al": 0, "Mg": 0, "Sr": 20, "La": 33, "Y": 0, "Sc": 0, "Ta": 0, "Ti": 0, "nitrogen": 0}, "nominal_atomic_percent": {"Si": 17.84, "La": 12.52, "Sr": 7.59, "O": 62.05}, "method": "One small cell of this glass, which a learned potential quenched from the melt. r²SCAN in the DFT code relaxed the atoms without spin, in a cell whose volume the potential had set, and HSE06 was run on the result. A gap lies between a cell's highest filled and lowest empty levels at Γ, so tail and defect states count. The formation energy is from the elements' crystals and O₂ and N₂ molecules, with no correction. The quench is many orders of magnitude faster than any real melt's, and the glass has no hydrogen or pores, so a deposited film may be denser or lighter. This composition may crystallise or unmix when it is really melted.", "check_against_measurements": "None of these values has been checked against measurements.", "atoms_in_the_cell": {"La": 10, "O": 49, "Si": 14, "Sr": 6}, "shows_crystalline_order": false, "formation_energy_ev_per_atom": -3.303, "r2scan_gap_ev": 4.499, "hse06_gap_ev": 5.585, "relaxation": {"converged": true, "steps": 15, "energy_change_ev": -0.22, "largest_force_left_ev_per_angstrom": 0.052}, "structure_from_the_learned_potential": {"cubic_cell_side_angstrom": 10.598, "positions_angstrom": {"La": [[4.894, 0.639, 3.147], [10.037, 2.02, 9.766], [6.857, 4.191, 4.778], [3.538, 7.432, 8.685], [2.99, 1.052, 7.575], [0.27, 5.951, 9.89], [3.517, 3.859, 10.406], [7.949, 8.665, 9.506], [3.42, 3.932, 3.823], [3.85, 7.539, 4.697]], "O": [[6.984, 1.783, 1.49], [5.212, 2.646, 4.159], [8.9, 3.362, 0.64], [4.901, 5.742, 9.594], [3.689, 1.474, 9.997], [1.789, 8.767, 4.224], [5.191, 0.437, 7.538], [6.396, 3.914, 0.001], [7.221, 0.365, 4.469], [7.256, 4.381, 2.493], [2.017, 4.668, 8.657], [8.156, 8.351, 4.314], [1.143, 7.545, 8.2], [1.955, 9.915, 8.989], [0.323, 1.622, 7.577], [2.368, 3.457, 6.187], [8.717, 5.372, 6.153], [7.413, 2.323, 6.404], [9.177, 0.339, 6.005], [4.162, 3.384, 8.003], [3.449, 2.296, 1.87], [0.798, 0.571, 3.685], [4.417, 7.616, 2.172], [7.251, 9.63, 1.127], [5.739, 8.689, 8.755], [4.026, 5.038, 1.674], [7.927, 0.722, 9.807], [6.857, 9.23, 6.482], [3.452, 5.87, 6.82], [4.148, 8.783, 6.741], [1.135, 10.228, 6.189], [10.058, 9.717, 8.101], [10.294, 6.85, 2.867], [3.229, 0.44, 4.879], [8.939, 2.503, 4.4], [1.331, 1.796, 0.429], [2.536, 6.822, 0.277], [9.454, 0.599, 1.279], [0.764, 4.83, 1.317], [0.767, 4.529, 3.919], [10.497, 8.467, 10.288], [7.083, 4.978, 8.334], [2.947, 10.377, 1.517], [9.646, 4.283, 8.42], [5.047, 5.576, 4.377], [2.279, 6.345, 2.911], [9.008, 6.846, 8.333], [7.292, 6.525, 10.581], [5.625, 9.052, 4.121]], "Si": [[0.699, 8.924, 8.934], [8.171, 1.427, 5.31], [3.034, 4.397, 7.351], [8.595, 5.382, 7.779], [2.821, 1.186, 0.775], [10.447, 0.221, 6.949], [1.781, 10.349, 4.635], [3.379, 6.532, 1.644], [7.895, 0.496, 0.865], [7.413, 3.405, 1.244], [5.485, 9.473, 7.353], [7.042, 9.348, 4.849], [0.749, 5.655, 2.728], [6.445, 5.408, 9.812]], "Sr": [[10.112, 7.494, 5.25], [0.677, 9.325, 1.909], [10.522, 2.494, 2.535], [6.34, 2.262, 8.525], [6.842, 7.287, 2.35], [10.545, 3.612, 6.061]]}}, "structure_relaxed_by_dft": {"cubic_cell_side_angstrom": 10.598, "positions_angstrom": {"La": [[4.955, 0.503, 3.039], [10.033, 2.087, 9.836], [6.856, 4.151, 4.842], [3.525, 7.468, 8.71], [3.032, 1.083, 7.611], [0.232, 6.035, 10.06], [3.456, 3.969, 10.452], [7.939, 8.691, 9.598], [3.512, 3.908, 3.765], [3.796, 7.563, 4.766]], "O": [[6.976, 1.884, 1.537], [5.238, 2.606, 4.171], [8.918, 3.493, 0.729], [4.87, 5.757, 9.558], [3.63, 1.568, 9.955], [1.56, 8.69, 4.264], [5.23, 0.441, 7.534], [6.394, 3.97, 0.035], [7.249, 0.278, 4.473], [7.227, 4.48, 2.543], [1.986, 4.671, 8.672], [8.194, 8.259, 4.293], [1.149, 7.483, 8.307], [1.99, 9.865, 8.958], [0.279, 1.625, 7.647], [2.325, 3.514, 6.14], [8.721, 5.369, 6.237], [7.462, 2.238, 6.443], [9.301, 0.347, 5.9], [4.132, 3.414, 7.958], [3.441, 2.33, 1.839], [0.925, 0.605, 3.647], [4.24, 7.752, 2.285], [7.122, 9.769, 1.159], [5.776, 8.726, 8.793], [4.175, 5.17, 1.682], [7.919, 0.829, 9.835], [6.898, 9.187, 6.491], [3.371, 5.914, 6.802], [4.198, 8.761, 6.783], [1.277, 10.401, 6.196], [10.091, 9.675, 8.004], [10.441, 6.794, 2.131], [3.35, 0.095, 4.715], [8.849, 2.49, 4.357], [1.279, 1.554, 0.5], [2.519, 6.804, 0.335], [9.398, 0.649, 1.316], [1.082, 4.533, 1.32], [0.356, 4.787, 3.916], [10.46, 8.576, 10.264], [7.088, 5.015, 8.369], [3.131, 10.385, 1.468], [9.652, 4.298, 8.49], [5.08, 5.583, 4.404], [2.281, 6.218, 2.983], [8.992, 6.839, 8.498], [7.193, 6.595, 0.033], [5.685, 8.918, 4.132]], "Si": [[0.692, 8.919, 8.902], [8.176, 1.368, 5.293], [2.98, 4.427, 7.34], [8.62, 5.407, 7.86], [2.853, 1.191, 0.763], [10.502, 0.237, 6.932], [1.795, 10.275, 4.603], [3.353, 6.57, 1.712], [7.844, 0.585, 0.89], [7.408, 3.501, 1.295], [5.533, 9.469, 7.369], [7.087, 9.257, 4.852], [0.785, 5.564, 2.557], [6.412, 5.448, 9.827]], "Sr": [[10.149, 7.188, 4.893], [0.754, 9.459, 1.795], [10.502, 2.469, 2.577], [6.319, 2.314, 8.532], [6.589, 7.109, 2.419], [10.488, 3.588, 6.104]]}}, "run_times": ["a learned potential's quench at 7 K/ps in LAMMPS, 4 melts to a run, 4 runs (398 to 401 atoms): 2,391 to 3,772 s each on 4 vCPUs (AMD EPYC, Intel Xeon).", "a learned potential's quench of 6 small cells in LAMMPS (79 atoms): 238 s on 4 vCPUs (AMD EPYC).", "r²SCAN relaxation, 6 runs (79 to 82 atoms): 37 to 102 s each on 16 vCPUs (AMD EPYC, Intel Xeon).", "r²SCAN single point, 6 runs (79 to 82 atoms): 9 to 12 s each on 16 vCPUs (AMD EPYC, Intel Xeon).", "HSE06 single point, 6 runs (79 to 82 atoms): 14 to 31 s each on 16 vCPUs (AMD EPYC, Intel Xeon)."]}